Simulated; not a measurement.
{"series": "Thermal ALD on Rh(111) from RhH(PF3)4", "what_changes": "the co-reactant", "about": "These values are gathered from the members' own records, and the series may have further members that aren't given here. A pair of members is compared in the methods that have both. The methods disagree on it if two put it in opposite orders, each by more than any stated margin, and it's otherwise too close to tell if one is within that margin. Signs are counted likewise. A percentage is null where the mean size is within the margin. Agreement between methods doesn't show that they're right.", "quantities": [{"quantity": "the lowest temperature at which the film grows, limited or not, in K", "methods_and_checks": ["Our own mean-field simulations of thermal ALD on one face of the film, every 25 °C from 50 to 650 °C, with rate constants from plane-wave DFT: rev-vdW-DF2's structures and vibrations, and each functional's single points. Doses are 10 Pa of the precursor for 2 s and 100 Pa of each co-reactant for 10 s. optB88-vdW is close kin to rev-vdW-DF2, and RPBE has no dispersion, which can give a molecule a false barrier to landing. The model has only the film's own surface and buries free carbon only where a quantity says so, so it can miss the decomposition that ends a real window. It assumes that by-products never return, so that an uphill cycle can run, that a dose of Si or B limits itself, and that just one layer of a compound film can react in a cycle, and mixes freely. It also assumes that H and a co-reactant's own species don't crowd the precursor's, though in DFT's layers they do. Many windows rest on that, so a note gives rev-vdW-DF2's value with shared crowding where it differs. Each cycle has its own list of steps, whose choice can change a carbon-bearing precursor's growth hundreds of times, and decide whether there is any. A full layer can jam, since a step's products need their whole size in it, which can give a false lack of growth. Growth can be very sensitive to those sizes: making one residue 7% smaller cut one cycle's a hundredfold, and giving fragments that differ only in H their own sizes, in place of one, moved some onsets by over 200 K, in several functionals alike. Growth counts as the film's where it's near its composition, the precursor doesn't go on depositing with its residues, and no one foreign solid stays favoured, with over one atom a nm² of its foreign elements on the face, through all the doses (in unlimited growth, the precursor's) of the last cycle, or of most of the last ones where they swing. One usually is after some dose, so a real film may be impure. Growth doesn't count as self-limited where a longer dose of the precursor, or of a co-reactant with Al or Zn, was found to raise the deposit steeply, to several layers. All four functionals put every checked deposition from a halide, a carbonyl or RuO4 too far uphill, by about half of its enthalpy's mean size, so a lack of growth, or etching, may be false even where they agree. This model missed our pass mark against published processes (70% of each outcome right, and temperatures within 50 K, better than guessing their median and 75% in order). So did an earlier version, whose cases guided its changes. It ran at its own doses, on flat faces, and is fitted to no case, but wasn't built blind to any. Growth counted, self-limited or not, at any temperature that the paper tried, unless one foreign solid stayed favoured. The figures are rev-vdW-DF2's. Its new cases are too few for a pass. Of 6 processes that grew the metal, it grew it in 3, but all of those are just old cases with one more dose. In 6 that grew an oxide or a nitride, it grew no metal, but nothing else either. For 7 precursors, its temperatures of decomposition were a mean 219 K from the published ones (42% of the absolute temperature; +162 K with its sign), or 120 K (23%; +40 K) if their carbon can become graphite, against 85 K for guessing their median. Many of the published ones are only upper bounds, and one is disputed. On the old cases, which are no test of the changes, it grew the metal in 19 of the 24 that did (RPBE in 4, and rev-vdW-DF2 in 2 if every adsorbate crowds every other), and wrongly in 3 of the 11 that didn't. It was off by 78 K (16%; +58 K) in 18 lowest reported temperatures of growth, against 47 K for guessing, and by 267 K (50%; +255 K) in 8 of decomposition, or 126 K (24%; +37 K) with graphite, against 86 K. Temperatures outside 50 to 650 °C count as those ends, and without graphite 9 of the 15 precursors didn't decompose below 650 °C. Most of the processes that grew the metal burn the ligands of Ru, Rh or Ir, and none confirms the model's growth from a chloride, or of a silicide or an aluminide. The model also missed our pass mark on published processes for Co, Cu, Ni, Pt, W and four nitrides, with no silicide or aluminide among them. They were listed beforehand, but the model was then changed after runs on closely related cycles, and a few weren't calculated. In rev-vdW-DF2 it grew the metal in 13 of 15 that did (7 if every adsorbate crowds every other, and 4 in RPBE), though two of those were only a Cu precursor's own decomposition. The count stayed at 13 until more of nitrogen's steps were added, which made it 14, but that came after these results had been seen, so the gain is no test. It grew the metal in just 2 of 12 more that had been set aside as poorer tests. It grew a conducting nitride in 2 of 10 that did, and only from 450 °C. Of 28 that gave an oxide, another nitride or nothing, it wrongly grew the conductor in 11 (4 with that crowding), and nothing in 14. With O₂ or O₃ as the only co-reactant, all 12 processes of Co, Cu, Ni and W really gave oxides, but it gave the metal in 7. It was off by a mean 122 K (23% of the absolute temperature; +89 K with its sign) in 11 lowest reported temperatures of growth, most of all on the nitrides, against 79 K for guessing their median. In 11 temperatures of decomposition, many only bounds and none on Cu or Ni, it was off by 264 K (51%; +264 K), or 135 K (26%; +84 K) with graphite, against 66 K. Those figures count as 650 °C the 2 that didn't grow below that, and the 7 that didn't decompose (1 with graphite)."], "members": [{"member": "(CH3)2NNH2", "note": "None up to 923 K in rev-vdW-DF2, r²SCAN+rVV10, optB88-vdW and RPBE. The cycles already deposit from 398 K in r²SCAN+rVV10 (solid C), and only the favouring of that solid keeps this from counting. How much of it would form wasn't calculated."}, {"member": "(CH3)3CNH2", "note": "None up to 923 K in rev-vdW-DF2, r²SCAN+rVV10, optB88-vdW and RPBE."}, {"member": "CH3CH(CH3)OH", "note": "None up to 923 K in rev-vdW-DF2, optB88-vdW and RPBE. Perhaps lower in r²SCAN+rVV10. How much of it would form wasn't calculated."}, {"member": "CH3CH2I and then H2", "note": "None up to 923 K in rev-vdW-DF2, r²SCAN+rVV10, optB88-vdW and RPBE. How much of it would form wasn't calculated. "}, {"member": "CH3CH2OH", "note": "None up to 923 K in rev-vdW-DF2, optB88-vdW and RPBE. Perhaps lower in r²SCAN+rVV10. How much of it would form wasn't calculated."}, {"member": "CH3OH", "note": "None up to 923 K in rev-vdW-DF2 and RPBE. Perhaps lower in r²SCAN+rVV10 and optB88-vdW. How much of it would form wasn't calculated. Growth counts as self-limited at 200 to 225 °C in rev-vdW-DF2; 200 to 250 °C in r²SCAN+rVV10; 200 to 225 °C in optB88-vdW, though it's unlimited at a lower temperature. Only thresholds tell the two apart, so it may still rise in step with the dose."}, {"member": "H2", "note": "None up to 923 K in rev-vdW-DF2, optB88-vdW and RPBE. Perhaps lower in r²SCAN+rVV10. How much of it would form wasn't calculated. "}, {"member": "H2O", "note": "None up to 923 K in rev-vdW-DF2, r²SCAN+rVV10, optB88-vdW and RPBE. How much of it would form wasn't calculated. "}, {"member": "H2O2", "note": "None up to 923 K in RPBE. Perhaps lower in r²SCAN+rVV10. With shared crowding, none. How much of it would form wasn't calculated. Growth counts as self-limited at 275 to 300 °C in r²SCAN+rVV10, though it's unlimited at a lower temperature. Only thresholds tell the two apart, so it may still rise in step with the dose. At 275 to 300 °C in r²SCAN+rVV10 the cycles don't settle, but swing, and their mean is given. Such swings need the model's uniform layer, and may not be real."}, {"member": "HCHO", "note": "None up to 923 K in rev-vdW-DF2, r²SCAN+rVV10, optB88-vdW and RPBE. The cycles already deposit from 398 K in r²SCAN+rVV10 (solid C), and only the favouring of that solid keeps this from counting. How much of it would form wasn't calculated. Growth counts as self-limited at 200 to 225 °C in rev-vdW-DF2; 200 °C in r²SCAN+rVV10; 200 to 250 °C in optB88-vdW, though it's unlimited at a lower temperature. Only thresholds tell the two apart, so it may still rise in step with the dose. "}, {"member": "HCOOH", "note": "None up to 923 K in rev-vdW-DF2, optB88-vdW and RPBE. Growth counts as self-limited at 200 °C in rev-vdW-DF2; 200 °C in optB88-vdW, though it's unlimited at a lower temperature. Only thresholds tell the two apart, so it may still rise in step with the dose. ", "r²SCAN+rVV10": 398.0}, {"member": "HI and then H2", "note": "None up to 923 K in rev-vdW-DF2, r²SCAN+rVV10, optB88-vdW and RPBE. How much of it would form wasn't calculated. "}, {"member": "N2H4", "note": "None up to 923 K in RPBE. Perhaps lower in rev-vdW-DF2, r²SCAN+rVV10 and optB88-vdW. With shared crowding, none. Growth counts as self-limited at 200 °C in optB88-vdW, though it's unlimited at a lower temperature. Only thresholds tell the two apart, so it may still rise in step with the dose. "}, {"member": "N2O", "note": "None up to 923 K in r²SCAN+rVV10 and RPBE. Perhaps lower in rev-vdW-DF2 and optB88-vdW. With shared crowding, none. How much of it would form wasn't calculated. Growth counts as self-limited at 150 to 200 °C in rev-vdW-DF2; 175 to 225 °C in optB88-vdW, though it's unlimited at a lower temperature. Only thresholds tell the two apart, so it may still rise in step with the dose."}, {"member": "NH3", "note": "None up to 923 K in r²SCAN+rVV10 and RPBE. Perhaps lower in rev-vdW-DF2 and optB88-vdW. How much of it would form wasn't calculated. Growth counts as self-limited at 175 to 200 °C in rev-vdW-DF2; 225 °C in r²SCAN+rVV10; 200 to 250 °C in optB88-vdW, though it's unlimited at a lower temperature. Only thresholds tell the two apart, so it may still rise in step with the dose."}, {"member": "NH3 and then H2", "note": "None up to 923 K in rev-vdW-DF2, r²SCAN+rVV10, optB88-vdW and RPBE. How much of it would form wasn't calculated. "}, {"member": "O2", "note": "None up to 923 K in RPBE. Perhaps lower in r²SCAN+rVV10 and optB88-vdW. With shared crowding, none. RhO2 leaves as fast as its vapour pressure in the model allows at 350 to 400 °C in RPBE. That rate is an upper bound, and the pressure can be several powers of ten off, so any etching, onset or end of growth there is unsure. Growth counts as self-limited at 150 to 175 °C in rev-vdW-DF2; 200 °C in optB88-vdW, though it's unlimited at a lower temperature. Only thresholds tell the two apart, so it may still rise in step with the dose. Up to 400 °C the film is etched as RhO2 in only some functionals (375 to 400 °C in RPBE), so that may be their error. At 375 °C that gas's vapour pressure is about 1e-17 Pa in rev-vdW-DF2, 1e-23 Pa in r²SCAN+rVV10, 1e-18 Pa in optB88-vdW and 1e-5 Pa in RPBE.", "rev-vdW-DF2": 348.0}, {"member": "O2 and then CH3OH", "note": "None up to 923 K in r²SCAN+rVV10, optB88-vdW and RPBE. Perhaps lower in rev-vdW-DF2. With shared crowding, none. How much of it would form wasn't calculated. At 50 °C rev-vdW-DF2 favours solid RhO2 after O2, by 0.33 eV an atom. The model keeps such atoms on top, for another dose to remove, so a real film may be less pure, or that solid. RhO2 leaves as fast as its vapour pressure in the model allows at 350 to 400 °C in RPBE. That rate is an upper bound, and the pressure can be several powers of ten off, so any etching, onset or end of growth there is unsure. Growth counts as self-limited at 175 to 250 and 350 to 525 °C in rev-vdW-DF2; 400 to 475 °C in r²SCAN+rVV10; 200 to 275 °C in optB88-vdW, though it's unlimited at a lower temperature. Only thresholds tell the two apart, so it may still rise in step with the dose. Up to 400 °C the film is etched as RhO2 in only some functionals (375 to 400 °C in RPBE), so that may be their error. At 375 °C that gas's vapour pressure is about 1e-17 Pa in rev-vdW-DF2, 1e-23 Pa in r²SCAN+rVV10, 1e-18 Pa in optB88-vdW and 1e-5 Pa in RPBE."}, {"member": "O2 and then H2", "note": "None up to 923 K in RPBE. Perhaps lower in r²SCAN+rVV10 and optB88-vdW. RhO2 leaves as fast as its vapour pressure in the model allows at 350 to 400 °C in RPBE. That rate is an upper bound, and the pressure can be several powers of ten off, so any etching, onset or end of growth there is unsure. Growth counts as self-limited at 325 to 450 °C in rev-vdW-DF2; 275 to 300 and 450 to 650 °C in r²SCAN+rVV10; 200 to 475 °C in optB88-vdW, though it's unlimited at a lower temperature. Only thresholds tell the two apart, so it may still rise in step with the dose. Up to 400 °C the film is etched as RhO2 in only some functionals (375 to 400 °C in RPBE), so that may be their error. At 375 °C that gas's vapour pressure is about 1e-17 Pa in rev-vdW-DF2, 1e-23 Pa in r²SCAN+rVV10, 1e-18 Pa in optB88-vdW and 1e-5 Pa in RPBE.", "rev-vdW-DF2": 348.0}, {"member": "O2 and then NH3", "note": "None up to 923 K in RPBE. Perhaps lower in r²SCAN+rVV10 and optB88-vdW. With shared crowding, none. RhO2 leaves as fast as its vapour pressure in the model allows at 350 to 400 °C in RPBE. That rate is an upper bound, and the pressure can be several powers of ten off, so any etching, onset or end of growth there is unsure. Growth counts as self-limited at 150 to 175 °C in rev-vdW-DF2; 200 °C in optB88-vdW, though it's unlimited at a lower temperature. Only thresholds tell the two apart, so it may still rise in step with the dose. Up to 400 °C the film is etched as RhO2 in only some functionals (375 to 400 °C in RPBE), so that may be their error. At 375 °C that gas's vapour pressure is about 1e-17 Pa in rev-vdW-DF2, 1e-23 Pa in r²SCAN+rVV10, 1e-18 Pa in optB88-vdW and 1e-5 Pa in RPBE.", "rev-vdW-DF2": 348.0}, {"member": "O3", "note": "None up to 923 K in RPBE. Perhaps lower in r²SCAN+rVV10. With shared crowding, none. How much of it would form wasn't calculated. RhO2 leaves as fast as its vapour pressure in the model allows at 350 °C in RPBE. That rate is an upper bound, and the pressure can be several powers of ten off, so any etching, onset or end of growth there is unsure. Growth counts as self-limited at 150 to 200 °C in rev-vdW-DF2; 200 °C in optB88-vdW, though it's unlimited at a lower temperature. Only thresholds tell the two apart, so it may still rise in step with the dose.", "optB88-vdW": 348.0}, {"member": "O3 and then H2", "note": "None up to 923 K in RPBE. Perhaps lower in rev-vdW-DF2, r²SCAN+rVV10 and optB88-vdW. With shared crowding, none. Growth counts as self-limited at 325 to 450 °C in rev-vdW-DF2; 275 to 300 and 450 to 650 °C in r²SCAN+rVV10; 200 to 475 °C in optB88-vdW, though it's unlimited at a lower temperature. Only thresholds tell the two apart, so it may still rise in step with the dose. "}, {"member": "chd", "note": "None up to 923 K in rev-vdW-DF2, optB88-vdW and RPBE. Perhaps lower in r²SCAN+rVV10. How much of it would form wasn't calculated."}]}, {"quantity": "the width of the film's window of self-limited growth up to 400 °C, in K (25 for each temperature in it)", "methods_and_checks": ["Our own mean-field simulations of thermal ALD on one face of the film, every 25 °C from 50 to 650 °C, with rate constants from plane-wave DFT: rev-vdW-DF2's structures and vibrations, and each functional's single points. Doses are 10 Pa of the precursor for 2 s and 100 Pa of each co-reactant for 10 s. optB88-vdW is close kin to rev-vdW-DF2, and RPBE has no dispersion, which can give a molecule a false barrier to landing. The model has only the film's own surface and buries free carbon only where a quantity says so, so it can miss the decomposition that ends a real window. It assumes that by-products never return, so that an uphill cycle can run, that a dose of Si or B limits itself, and that just one layer of a compound film can react in a cycle, and mixes freely. It also assumes that H and a co-reactant's own species don't crowd the precursor's, though in DFT's layers they do. Many windows rest on that, so a note gives rev-vdW-DF2's value with shared crowding where it differs. Each cycle has its own list of steps, whose choice can change a carbon-bearing precursor's growth hundreds of times, and decide whether there is any. A full layer can jam, since a step's products need their whole size in it, which can give a false lack of growth. Growth can be very sensitive to those sizes: making one residue 7% smaller cut one cycle's a hundredfold, and giving fragments that differ only in H their own sizes, in place of one, moved some onsets by over 200 K, in several functionals alike. Growth counts as the film's where it's near its composition, the precursor doesn't go on depositing with its residues, and no one foreign solid stays favoured, with over one atom a nm² of its foreign elements on the face, through all the doses (in unlimited growth, the precursor's) of the last cycle, or of most of the last ones where they swing. One usually is after some dose, so a real film may be impure. Growth doesn't count as self-limited where a longer dose of the precursor, or of a co-reactant with Al or Zn, was found to raise the deposit steeply, to several layers. All four functionals put every checked deposition from a halide, a carbonyl or RuO4 too far uphill, by about half of its enthalpy's mean size, so a lack of growth, or etching, may be false even where they agree. This model missed our pass mark against published processes (70% of each outcome right, and temperatures within 50 K, better than guessing their median and 75% in order). So did an earlier version, whose cases guided its changes. It ran at its own doses, on flat faces, and is fitted to no case, but wasn't built blind to any. Growth counted, self-limited or not, at any temperature that the paper tried, unless one foreign solid stayed favoured. The figures are rev-vdW-DF2's. Its new cases are too few for a pass. Of 6 processes that grew the metal, it grew it in 3, but all of those are just old cases with one more dose. In 6 that grew an oxide or a nitride, it grew no metal, but nothing else either. For 7 precursors, its temperatures of decomposition were a mean 219 K from the published ones (42% of the absolute temperature; +162 K with its sign), or 120 K (23%; +40 K) if their carbon can become graphite, against 85 K for guessing their median. Many of the published ones are only upper bounds, and one is disputed. On the old cases, which are no test of the changes, it grew the metal in 19 of the 24 that did (RPBE in 4, and rev-vdW-DF2 in 2 if every adsorbate crowds every other), and wrongly in 3 of the 11 that didn't. It was off by 78 K (16%; +58 K) in 18 lowest reported temperatures of growth, against 47 K for guessing, and by 267 K (50%; +255 K) in 8 of decomposition, or 126 K (24%; +37 K) with graphite, against 86 K. Temperatures outside 50 to 650 °C count as those ends, and without graphite 9 of the 15 precursors didn't decompose below 650 °C. Most of the processes that grew the metal burn the ligands of Ru, Rh or Ir, and none confirms the model's growth from a chloride, or of a silicide or an aluminide. The model also missed our pass mark on published processes for Co, Cu, Ni, Pt, W and four nitrides, with no silicide or aluminide among them. They were listed beforehand, but the model was then changed after runs on closely related cycles, and a few weren't calculated. In rev-vdW-DF2 it grew the metal in 13 of 15 that did (7 if every adsorbate crowds every other, and 4 in RPBE), though two of those were only a Cu precursor's own decomposition. The count stayed at 13 until more of nitrogen's steps were added, which made it 14, but that came after these results had been seen, so the gain is no test. It grew the metal in just 2 of 12 more that had been set aside as poorer tests. It grew a conducting nitride in 2 of 10 that did, and only from 450 °C. Of 28 that gave an oxide, another nitride or nothing, it wrongly grew the conductor in 11 (4 with that crowding), and nothing in 14. With O₂ or O₃ as the only co-reactant, all 12 processes of Co, Cu, Ni and W really gave oxides, but it gave the metal in 7. It was off by a mean 122 K (23% of the absolute temperature; +89 K with its sign) in 11 lowest reported temperatures of growth, most of all on the nitrides, against 79 K for guessing their median. In 11 temperatures of decomposition, many only bounds and none on Cu or Ni, it was off by 264 K (51%; +264 K), or 135 K (26%; +84 K) with graphite, against 66 K. Those figures count as 650 °C the 2 that didn't grow below that, and the 7 that didn't decompose (1 with graphite)."], "members": [{"member": "(CH3)2NNH2", "rev-vdW-DF2": 0.0, "r²SCAN+rVV10": 0.0, "optB88-vdW": 0.0, "RPBE": 0.0}, {"member": "(CH3)3CNH2", "rev-vdW-DF2": 0.0, "r²SCAN+rVV10": 0.0, "optB88-vdW": 0.0, "RPBE": 0.0}, {"member": "CH3CH(CH3)OH", "rev-vdW-DF2": 0.0, "r²SCAN+rVV10": 0.0, "optB88-vdW": 0.0, "RPBE": 0.0}, {"member": "CH3CH2I and then H2", "rev-vdW-DF2": 0.0, "r²SCAN+rVV10": 0.0, "optB88-vdW": 0.0, "RPBE": 0.0}, {"member": "CH3CH2OH", "rev-vdW-DF2": 0.0, "r²SCAN+rVV10": 0.0, "optB88-vdW": 0.0, "RPBE": 0.0}, {"member": "CH3OH", "note": "Growth counts as self-limited at 200 to 225 °C in rev-vdW-DF2; 200 to 250 °C in r²SCAN+rVV10; 200 to 225 °C in optB88-vdW, though it's unlimited at a lower temperature. Only thresholds tell the two apart, so it may still rise in step with the dose.", "rev-vdW-DF2": 0.0, "r²SCAN+rVV10": 0.0, "optB88-vdW": 0.0, "RPBE": 0.0}, {"member": "H2", "note": "With shared crowding, 25 K. ", "rev-vdW-DF2": 0.0, "r²SCAN+rVV10": 0.0, "optB88-vdW": 0.0, "RPBE": 0.0}, {"member": "H2O", "rev-vdW-DF2": 0.0, "r²SCAN+rVV10": 0.0, "optB88-vdW": 0.0, "RPBE": 0.0}, {"member": "H2O2", "note": "Growth counts as self-limited at 275 to 300 °C in r²SCAN+rVV10, though it's unlimited at a lower temperature. Only thresholds tell the two apart, so it may still rise in step with the dose. At 275 to 300 °C in r²SCAN+rVV10 the cycles don't settle, but swing, and their mean is given. Such swings need the model's uniform layer, and may not be real.", "rev-vdW-DF2": 0.0, "r²SCAN+rVV10": 0.0, "optB88-vdW": 0.0, "RPBE": 0.0}, {"member": "HCHO", "note": "Growth counts as self-limited at 200 to 225 °C in rev-vdW-DF2; 200 °C in r²SCAN+rVV10; 200 to 250 °C in optB88-vdW, though it's unlimited at a lower temperature. Only thresholds tell the two apart, so it may still rise in step with the dose. ", "rev-vdW-DF2": 0.0, "r²SCAN+rVV10": 0.0, "optB88-vdW": 0.0, "RPBE": 0.0}, {"member": "HCOOH", "note": "Growth counts as self-limited at 200 °C in rev-vdW-DF2; 200 °C in optB88-vdW, though it's unlimited at a lower temperature. Only thresholds tell the two apart, so it may still rise in step with the dose. ", "rev-vdW-DF2": 0.0, "r²SCAN+rVV10": 0.0, "optB88-vdW": 0.0, "RPBE": 0.0}, {"member": "HI and then H2", "rev-vdW-DF2": 0.0, "r²SCAN+rVV10": 0.0, "optB88-vdW": 0.0, "RPBE": 0.0}, {"member": "N2H4", "note": "Growth counts as self-limited at 200 °C in optB88-vdW, though it's unlimited at a lower temperature. Only thresholds tell the two apart, so it may still rise in step with the dose. ", "rev-vdW-DF2": 0.0, "r²SCAN+rVV10": 0.0, "optB88-vdW": 0.0, "RPBE": 0.0}, {"member": "N2O", "note": "Growth counts as self-limited at 150 to 200 °C in rev-vdW-DF2; 175 to 225 °C in optB88-vdW, though it's unlimited at a lower temperature. Only thresholds tell the two apart, so it may still rise in step with the dose.", "rev-vdW-DF2": 0.0, "r²SCAN+rVV10": 0.0, "optB88-vdW": 0.0, "RPBE": 0.0}, {"member": "NH3", "note": "With shared crowding, 25 K. Growth counts as self-limited at 175 to 200 °C in rev-vdW-DF2; 225 °C in r²SCAN+rVV10; 200 to 250 °C in optB88-vdW, though it's unlimited at a lower temperature. Only thresholds tell the two apart, so it may still rise in step with the dose.", "rev-vdW-DF2": 0.0, "r²SCAN+rVV10": 0.0, "optB88-vdW": 0.0, "RPBE": 0.0}, {"member": "NH3 and then H2", "note": "With shared crowding, 25 K. ", "rev-vdW-DF2": 0.0, "r²SCAN+rVV10": 0.0, "optB88-vdW": 0.0, "RPBE": 0.0}, {"member": "O2", "note": "RhO2 leaves as fast as its vapour pressure in the model allows at 350 to 400 °C in RPBE. That rate is an upper bound, and the pressure can be several powers of ten off, so any etching, onset or end of growth there is unsure. Growth counts as self-limited at 150 to 175 °C in rev-vdW-DF2; 200 °C in optB88-vdW, though it's unlimited at a lower temperature. Only thresholds tell the two apart, so it may still rise in step with the dose. Up to 400 °C the film is etched as RhO2 in only some functionals (375 to 400 °C in RPBE), so that may be their error. At 375 °C that gas's vapour pressure is about 1e-17 Pa in rev-vdW-DF2, 1e-23 Pa in r²SCAN+rVV10, 1e-18 Pa in optB88-vdW and 1e-5 Pa in RPBE.", "rev-vdW-DF2": 0.0, "r²SCAN+rVV10": 0.0, "optB88-vdW": 0.0, "RPBE": 0.0}, {"member": "O2 and then CH3OH", "note": "With shared crowding, 0 K. At 50 °C rev-vdW-DF2 favours solid RhO2 after O2, by 0.33 eV an atom. The model keeps such atoms on top, for another dose to remove, so a real film may be less pure, or that solid. RhO2 leaves as fast as its vapour pressure in the model allows at 350 to 400 °C in RPBE. That rate is an upper bound, and the pressure can be several powers of ten off, so any etching, onset or end of growth there is unsure. Growth counts as self-limited at 175 to 250 and 350 to 525 °C in rev-vdW-DF2; 400 to 475 °C in r²SCAN+rVV10; 200 to 275 °C in optB88-vdW, though it's unlimited at a lower temperature. Only thresholds tell the two apart, so it may still rise in step with the dose. Up to 400 °C the film is etched as RhO2 in only some functionals (375 to 400 °C in RPBE), so that may be their error. At 375 °C that gas's vapour pressure is about 1e-17 Pa in rev-vdW-DF2, 1e-23 Pa in r²SCAN+rVV10, 1e-18 Pa in optB88-vdW and 1e-5 Pa in RPBE.", "r²SCAN+rVV10": 0.0, "optB88-vdW": 0.0, "RPBE": 0.0}, {"member": "O2 and then H2", "note": "RhO2 leaves as fast as its vapour pressure in the model allows at 350 to 400 °C in RPBE. That rate is an upper bound, and the pressure can be several powers of ten off, so any etching, onset or end of growth there is unsure. Growth counts as self-limited at 325 to 450 °C in rev-vdW-DF2; 275 to 300 and 450 to 650 °C in r²SCAN+rVV10; 200 to 475 °C in optB88-vdW, though it's unlimited at a lower temperature. Only thresholds tell the two apart, so it may still rise in step with the dose. Up to 400 °C the film is etched as RhO2 in only some functionals (375 to 400 °C in RPBE), so that may be their error. At 375 °C that gas's vapour pressure is about 1e-17 Pa in rev-vdW-DF2, 1e-23 Pa in r²SCAN+rVV10, 1e-18 Pa in optB88-vdW and 1e-5 Pa in RPBE.", "rev-vdW-DF2": 0.0, "r²SCAN+rVV10": 0.0, "optB88-vdW": 0.0, "RPBE": 0.0}, {"member": "O2 and then NH3", "note": "RhO2 leaves as fast as its vapour pressure in the model allows at 350 to 400 °C in RPBE. That rate is an upper bound, and the pressure can be several powers of ten off, so any etching, onset or end of growth there is unsure. Growth counts as self-limited at 150 to 175 °C in rev-vdW-DF2; 200 °C in optB88-vdW, though it's unlimited at a lower temperature. Only thresholds tell the two apart, so it may still rise in step with the dose. Up to 400 °C the film is etched as RhO2 in only some functionals (375 to 400 °C in RPBE), so that may be their error. At 375 °C that gas's vapour pressure is about 1e-17 Pa in rev-vdW-DF2, 1e-23 Pa in r²SCAN+rVV10, 1e-18 Pa in optB88-vdW and 1e-5 Pa in RPBE.", "rev-vdW-DF2": 0.0, "r²SCAN+rVV10": 0.0, "optB88-vdW": 0.0, "RPBE": 0.0}, {"member": "O3", "note": "RhO2 leaves as fast as its vapour pressure in the model allows at 350 °C in RPBE. That rate is an upper bound, and the pressure can be several powers of ten off, so any etching, onset or end of growth there is unsure. Growth counts as self-limited at 150 to 200 °C in rev-vdW-DF2; 200 °C in optB88-vdW, though it's unlimited at a lower temperature. Only thresholds tell the two apart, so it may still rise in step with the dose.", "rev-vdW-DF2": 0.0, "optB88-vdW": 0.0, "RPBE": 0.0}, {"member": "O3 and then H2", "note": "Growth counts as self-limited at 325 to 450 °C in rev-vdW-DF2; 275 to 300 and 450 to 650 °C in r²SCAN+rVV10; 200 to 475 °C in optB88-vdW, though it's unlimited at a lower temperature. Only thresholds tell the two apart, so it may still rise in step with the dose. ", "rev-vdW-DF2": 0.0, "r²SCAN+rVV10": 0.0, "RPBE": 0.0}, {"member": "chd", "rev-vdW-DF2": 0.0, "r²SCAN+rVV10": 0.0, "optB88-vdW": 0.0, "RPBE": 0.0}]}]}